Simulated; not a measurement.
{"material": "amorphous Al₄₃Y₂₇Si₁₆Ta₁₄ oxide", "family": "silicate, aluminate and oxynitride glasses", "design": {"Al": 43, "Mg": 0, "Sr": 0, "La": 0, "Y": 27, "Sc": 0, "Ta": 14, "Ti": 0, "nitrogen": 0}, "nominal_atomic_percent": {"Al": 15.81, "Y": 9.93, "Si": 5.88, "Ta": 5.15, "O": 63.23}, "method": "One small cell of this glass, which a learned potential quenched from the melt. r²SCAN in the DFT code relaxed the atoms without spin, in a cell whose volume the potential had set, and HSE06 was run on the result. A gap lies between a cell's highest filled and lowest empty levels at Γ, so tail and defect states count. The formation energy is from the elements' crystals and O₂ and N₂ molecules, with no correction. The quench is many orders of magnitude faster than any real melt's, and the glass has no hydrogen or pores, so a deposited film may be denser or lighter. This composition may crystallise or unmix when it is really melted.", "check_against_measurements": "None of these values has been checked against measurements.", "atoms_in_the_cell": {"Al": 12, "O": 50, "Si": 5, "Ta": 4, "Y": 8}, "shows_crystalline_order": false, "formation_energy_ev_per_atom": -3.25, "r2scan_gap_ev": 4.287, "hse06_gap_ev": 5.491, "relaxation": {"converged": true, "steps": 11, "energy_change_ev": -0.192, "largest_force_left_ev_per_angstrom": 0.054}, "structure_from_the_learned_potential": {"cubic_cell_side_angstrom": 10.104, "positions_angstrom": {"Al": [[8.578, 1.273, 8.232], [5.618, 5.472, 9.813], [5.326, 8.578, 6.548], [3.627, 8.397, 9.53], [2.228, 8.809, 6.898], [8.516, 1.535, 2.881], [1.286, 2.005, 3.379], [0.666, 5.054, 2.133], [3.057, 3.448, 1.486], [7.181, 7.053, 4.843], [7.619, 6.79, 7.996], [9.358, 8.583, 6.616]], "O": [[4.184, 2.172, 1.993], [8.581, 3.133, 9.41], [1.533, 6.364, 5.622], [8.465, 10.057, 6.901], [10.099, 5.882, 3.473], [1.754, 0.923, 2.042], [6.861, 0.922, 8.744], [0.8, 8.832, 6.033], [8.11, 2.972, 2.0], [6.741, 4.608, 0.907], [6.88, 6.62, 9.521], [0.053, 2.14, 7.693], [5.527, 7.188, 1.883], [9.671, 8.075, 0.825], [7.952, 5.143, 7.584], [2.574, 3.299, 9.946], [7.716, 7.689, 3.269], [4.224, 9.729, 3.232], [4.24, 4.708, 1.917], [2.513, 1.847, 4.59], [3.635, 7.957, 6.103], [6.582, 5.336, 4.464], [2.274, 7.919, 8.453], [5.197, 4.429, 8.511], [6.913, 1.358, 3.611], [5.452, 0.021, 0.834], [6.405, 7.062, 6.735], [8.938, 7.062, 5.537], [5.198, 8.845, 8.586], [3.881, 5.367, 6.194], [7.494, 8.953, 0.028], [2.592, 0.371, 7.149], [9.8, 1.798, 3.933], [9.15, 7.63, 8.105], [8.558, 0.117, 1.905], [3.045, 2.843, 7.331], [9.85, 4.529, 5.718], [1.852, 5.982, 1.233], [7.819, 2.678, 6.886], [4.084, 6.46, 9.841], [5.217, 2.728, 5.334], [9.644, 0.391, 9.519], [4.99, 0.271, 6.386], [6.39, 8.76, 5.077], [3.138, 8.35, 1.194], [0.686, 4.948, 8.345], [9.354, 5.06, 0.972], [3.373, 6.626, 3.782], [3.141, 0.111, 9.817], [1.573, 3.58, 2.514]], "Si": [[8.984, 9.517, 0.52], [6.209, 9.806, 9.534], [8.219, 3.858, 0.673], [3.138, 6.52, 5.377], [0.038, 5.988, 5.061]], "Ta": [[9.397, 3.899, 7.457], [3.635, 1.65, 6.031], [3.732, 6.623, 1.907], [3.51, 0.326, 1.681]], "Y": [[6.932, 1.037, 5.767], [6.044, 4.493, 6.508], [0.643, 6.858, 9.504], [6.329, 9.326, 2.874], [7.786, 6.78, 1.429], [5.899, 3.507, 3.082], [3.039, 4.757, 8.289], [1.79, 1.533, 8.885]]}}, "structure_relaxed_by_dft": {"cubic_cell_side_angstrom": 10.104, "positions_angstrom": {"Al": [[8.567, 1.279, 8.238], [5.495, 5.419, 10.015], [5.306, 8.55, 6.527], [3.619, 8.421, 9.5], [2.191, 8.81, 6.847], [8.592, 1.499, 2.908], [1.368, 2.041, 3.341], [0.705, 5.071, 2.133], [3.123, 3.505, 1.415], [7.165, 7.01, 4.843], [7.525, 6.758, 8.08], [9.306, 8.545, 6.651]], "O": [[4.257, 2.273, 2.016], [8.589, 3.122, 9.413], [1.522, 6.344, 5.596], [8.434, 10.034, 6.918], [10.069, 5.851, 3.467], [1.825, 1.036, 1.947], [6.854, 0.938, 8.747], [0.735, 8.818, 6.045], [8.18, 2.924, 2.01], [6.805, 4.59, 1.005], [6.78, 6.553, 9.597], [0.024, 2.141, 7.67], [5.506, 7.233, 1.897], [9.667, 8.072, 0.819], [7.927, 5.127, 7.626], [2.529, 3.29, 9.924], [7.687, 7.639, 3.265], [4.224, 9.75, 3.177], [4.331, 4.826, 1.544], [2.591, 1.841, 4.56], [3.6, 7.94, 6.055], [6.593, 5.274, 4.491], [2.232, 7.979, 8.434], [5.15, 4.429, 8.622], [6.982, 1.363, 3.65], [5.48, 0.071, 0.852], [6.356, 7.024, 6.764], [8.912, 7.038, 5.548], [5.208, 8.861, 8.597], [3.87, 5.345, 6.218], [7.47, 8.941, 0.047], [2.549, 0.378, 7.089], [9.9, 1.802, 3.911], [9.071, 7.6, 8.146], [8.564, 0.082, 1.929], [3.04, 2.832, 7.333], [9.83, 4.526, 5.722], [1.835, 6.033, 1.218], [7.792, 2.691, 6.901], [4.022, 6.568, 9.817], [5.228, 2.696, 5.375], [9.625, 0.379, 9.529], [4.97, 0.237, 6.379], [6.376, 8.717, 5.07], [3.125, 8.418, 1.181], [0.663, 4.957, 8.331], [9.393, 5.037, 0.971], [3.397, 6.519, 3.762], [3.192, 0.132, 9.782], [1.688, 3.646, 2.524]], "Si": [[8.96, 9.501, 0.524], [6.206, 9.827, 9.538], [8.257, 3.835, 0.688], [3.127, 6.472, 5.361], [0.013, 5.987, 5.055]], "Ta": [[9.386, 3.902, 7.457], [3.634, 1.647, 6.041], [3.712, 6.734, 1.871], [3.579, 0.412, 1.636]], "Y": [[6.908, 1.031, 5.809], [6.035, 4.451, 6.587], [0.643, 6.873, 9.488], [6.349, 9.315, 2.866], [7.834, 6.756, 1.425], [6.021, 3.473, 3.091], [3.042, 4.765, 8.312], [1.773, 1.512, 8.879]]}}, "run_times": ["a learned potential's quench at 7 K/ps in LAMMPS, 4 melts to a run, 4 runs (397 to 402 atoms): 2,937 to 3,969 s each on 4 vCPUs (AMD EPYC, Intel Xeon).", "a learned potential's quench of 6 small cells in LAMMPS (79 atoms): 187 s on 4 vCPUs (AMD EPYC).", "r²SCAN relaxation, 6 runs (79 to 81 atoms): 34 to 98 s each on 16 vCPUs (Intel Xeon).", "r²SCAN single point, 6 runs (79 to 81 atoms): 11 to 17 s each on 16 vCPUs (Intel Xeon).", "HSE06 single point, 6 runs (79 to 81 atoms): 19 to 41 s each on 16 vCPUs (Intel Xeon)."]}